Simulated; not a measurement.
{"series": "Thermal ALD from Ni(dmap)2 and AlH3(N(CH3)3)", "what_changes": "the film or its face", "about": "These values are gathered from the members' own records, and the series may have further members that aren't given here. A pair of members is compared in the methods that have both. The methods disagree on it if two put it in opposite orders, each by more than any stated margin, and it's otherwise too close to tell if one is within that margin. Signs are counted likewise. A percentage is null where the mean size is within the margin. Agreement between methods doesn't show that they're right.", "quantities": [{"quantity": "the lowest temperature at which the precursor by itself goes on depositing its metal, or a carbide, nitride, oxide or phosphide of it, in K", "methods_and_checks": ["Our own mean-field simulations of thermal ALD on one face of the film, every 25 °C from 50 to 650 °C, with rate constants from plane-wave DFT: rev-vdW-DF2's structures and vibrations, and each functional's single points. Doses are 10 Pa of the precursor for 2 s and 100 Pa of each co-reactant for 10 s. optB88-vdW is close kin to rev-vdW-DF2, and RPBE has no dispersion, which can give a molecule a false barrier to landing. The model has only the film's own surface and buries free carbon only where a quantity says so, so it can miss the decomposition that ends a real window. It assumes that by-products never return, so that an uphill cycle can run, that a dose of Si or B limits itself, and that just one layer of a compound film can react in a cycle, and mixes freely. It also assumes that H and a co-reactant's own species don't crowd the precursor's, though in DFT's layers they do. Many windows rest on that, so a note gives rev-vdW-DF2's value with shared crowding where it differs. Each cycle has its own list of steps, whose choice can change a carbon-bearing precursor's growth hundreds of times, and decide whether there is any. A full layer can jam, since a step's products need their whole size in it, which can give a false lack of growth. Growth can be very sensitive to those sizes: making one residue 7% smaller cut one cycle's a hundredfold, and giving fragments that differ only in H their own sizes, in place of one, moved some onsets by over 200 K, in several functionals alike. Growth counts as the film's where it's near its composition, the precursor doesn't go on depositing with its residues, and no one foreign solid stays favoured, with over one atom a nm² of its foreign elements on the face, through all the doses (in unlimited growth, the precursor's) of the last cycle, or of most of the last ones where they swing. One usually is after some dose, so a real film may be impure. Growth doesn't count as self-limited where a longer dose of the precursor, or of a co-reactant with Al or Zn, was found to raise the deposit steeply, to several layers. All four functionals put every checked deposition from a halide, a carbonyl or RuO4 too far uphill, by about half of its enthalpy's mean size, so a lack of growth, or etching, may be false even where they agree. This model missed our pass mark against published processes (70% of each outcome right, and temperatures within 50 K, better than guessing their median and 75% in order). So did an earlier version, whose cases guided its changes. It ran at its own doses, on flat faces, and is fitted to no case, but wasn't built blind to any. Growth counted, self-limited or not, at any temperature that the paper tried, unless one foreign solid stayed favoured. The figures are rev-vdW-DF2's. Its new cases are too few for a pass. Of 6 processes that grew the metal, it grew it in 3, but all of those are just old cases with one more dose. In 6 that grew an oxide or a nitride, it grew no metal, but nothing else either. For 7 precursors, its temperatures of decomposition were a mean 219 K from the published ones (42% of the absolute temperature; +162 K with its sign), or 120 K (23%; +40 K) if their carbon can become graphite, against 85 K for guessing their median. Many of the published ones are only upper bounds, and one is disputed. On the old cases, which are no test of the changes, it grew the metal in 19 of the 24 that did (RPBE in 4, and rev-vdW-DF2 in 2 if every adsorbate crowds every other), and wrongly in 3 of the 11 that didn't. It was off by 78 K (16%; +58 K) in 18 lowest reported temperatures of growth, against 47 K for guessing, and by 267 K (50%; +255 K) in 8 of decomposition, or 126 K (24%; +37 K) with graphite, against 86 K. Temperatures outside 50 to 650 °C count as those ends, and without graphite 9 of the 15 precursors didn't decompose below 650 °C. Most of the processes that grew the metal burn the ligands of Ru, Rh or Ir, and none confirms the model's growth from a chloride, or of a silicide or an aluminide. The model also missed our pass mark on published processes for Co, Cu, Ni, Pt, W and four nitrides, with no silicide or aluminide among them. They were listed beforehand, but the model was then changed after runs on closely related cycles, and a few weren't calculated. In rev-vdW-DF2 it grew the metal in 13 of 15 that did (7 if every adsorbate crowds every other, and 4 in RPBE), though two of those were only a Cu precursor's own decomposition. The count stayed at 13 until more of nitrogen's steps were added, which made it 14, but that came after these results had been seen, so the gain is no test. It grew the metal in just 2 of 12 more that had been set aside as poorer tests. It grew a conducting nitride in 2 of 10 that did, and only from 450 °C. Of 28 that gave an oxide, another nitride or nothing, it wrongly grew the conductor in 11 (4 with that crowding), and nothing in 14. With O₂ or O₃ as the only co-reactant, all 12 processes of Co, Cu, Ni and W really gave oxides, but it gave the metal in 7. It was off by a mean 122 K (23% of the absolute temperature; +89 K with its sign) in 11 lowest reported temperatures of growth, most of all on the nitrides, against 79 K for guessing their median. In 11 temperatures of decomposition, many only bounds and none on Cu or Ni, it was off by 264 K (51%; +264 K), or 135 K (26%; +84 K) with graphite, against 66 K. Those figures count as 650 °C the 2 that didn't grow below that, and the 7 that didn't decompose (1 with graphite)."], "members": [{"member": "Ni(111)", "note": "No temperature can be given in r²SCAN+rVV10 and RPBE. With shared crowding, 473 K. With no Hubbard U, rev-vdW-DF2 forms NiO from its elements with a static energy of -1.50 eV, 40% less in size than r²SCAN+rVV10's -2.51, so it may miss an oxide. The precursor's carbon has no sink in the model's main runs, so any that stays shuts the face, and limits the growth by assumption. A lack of deposition by the precursor alone, or a window's upper end, is therefore no sign that it's stable. In the other limit, if its carbon can also become graphite with no barrier, which may be too easy, the precursor alone first goes on depositing at 150 °C in rev-vdW-DF2. Only bare C atoms and chains become graphite, so any other fragments can jam the face, and delay that by over 100 K."}, {"member": "NiAl(100)", "note": "Perhaps lower in rev-vdW-DF2, r²SCAN+rVV10 and optB88-vdW. With shared crowding, 373 K. Any metal from the precursor by itself grows at this compound face's rates, though it would soon cover the face, so such growth may be false. As the precursor lands, a ligand already lets go of much of its hold on the metal, so its binding includes that, and its first barriers aren't those of the whole molecule. Whether a search finds such a form is partly chance, and can make similar precursors' binding differ by over 2 eV. The precursor's carbon has no sink in the model's main runs, so any that stays shuts the face, and limits the growth by assumption. A lack of deposition by the precursor alone, or a window's upper end, is therefore no sign that it's stable. In the other limit, if its carbon can also become graphite with no barrier, which may be too easy, the precursor alone first goes on depositing at 50 °C in rev-vdW-DF2. Only bare C atoms and chains become graphite, so any other fragments can jam the face, and delay that by over 100 K. Near or below the simulated amounts of O*, DFT's layers rebuild the face or react, so their saturation is unsure, and a real face may go on reacting.", "rev-vdW-DF2": 323.0, "r²SCAN+rVV10": 323.0, "optB88-vdW": 323.0, "RPBE": 398.0}, {"member": "NiAl(110)", "note": "No temperature can be given in RPBE. With shared crowding, 398 K. Any metal from the precursor by itself grows at this compound face's rates, though it would soon cover the face, so such growth may be false. The precursor's carbon has no sink in the model's main runs, so any that stays shuts the face, and limits the growth by assumption. A lack of deposition by the precursor alone, or a window's upper end, is therefore no sign that it's stable. In the other limit, if its carbon can also become graphite with no barrier, which may be too easy, the precursor alone first goes on depositing at 75 °C in rev-vdW-DF2. Only bare C atoms and chains become graphite, so any other fragments can jam the face, and delay that by over 100 K.", "rev-vdW-DF2": 348.0, "optB88-vdW": 398.0}, {"member": "Ni₂Al₃(10-11)", "note": "Any metal from the precursor by itself grows at this compound face's rates, though it would soon cover the face, so such growth may be false. As the precursor lands, a ligand already lets go of much of its hold on the metal, so its binding includes that, and its first barriers aren't those of the whole molecule. Whether a search finds such a form is partly chance, and can make similar precursors' binding differ by over 2 eV. The precursor's carbon has no sink in the model's main runs, so any that stays shuts the face, and limits the growth by assumption. A lack of deposition by the precursor alone, or a window's upper end, is therefore no sign that it's stable. In the other limit, if its carbon can also become graphite with no barrier, which may be too easy, the precursor alone first goes on depositing at 225 °C in rev-vdW-DF2. Only bare C atoms and chains become graphite, so any other fragments can jam the face, and delay that by over 100 K. Near or below the simulated amounts of O*, DFT's layers rebuild the face or react, so their saturation is unsure, and a real face may go on reacting.", "rev-vdW-DF2": 523.0, "r²SCAN+rVV10": 798.0, "optB88-vdW": 673.0, "RPBE": 473.0}]}, {"quantity": "the lowest temperature at which one dose of the precursor by itself leaves a C atom a nm² in broken ligands, in K", "methods_and_checks": ["Our own mean-field simulations of thermal ALD on one face of the film, every 25 °C from 50 to 650 °C, with rate constants from plane-wave DFT: rev-vdW-DF2's structures and vibrations, and each functional's single points. Doses are 10 Pa of the precursor for 2 s and 100 Pa of each co-reactant for 10 s. optB88-vdW is close kin to rev-vdW-DF2, and RPBE has no dispersion, which can give a molecule a false barrier to landing. The model has only the film's own surface and buries free carbon only where a quantity says so, so it can miss the decomposition that ends a real window. It assumes that by-products never return, so that an uphill cycle can run, that a dose of Si or B limits itself, and that just one layer of a compound film can react in a cycle, and mixes freely. It also assumes that H and a co-reactant's own species don't crowd the precursor's, though in DFT's layers they do. Many windows rest on that, so a note gives rev-vdW-DF2's value with shared crowding where it differs. Each cycle has its own list of steps, whose choice can change a carbon-bearing precursor's growth hundreds of times, and decide whether there is any. A full layer can jam, since a step's products need their whole size in it, which can give a false lack of growth. Growth can be very sensitive to those sizes: making one residue 7% smaller cut one cycle's a hundredfold, and giving fragments that differ only in H their own sizes, in place of one, moved some onsets by over 200 K, in several functionals alike. Growth counts as the film's where it's near its composition, the precursor doesn't go on depositing with its residues, and no one foreign solid stays favoured, with over one atom a nm² of its foreign elements on the face, through all the doses (in unlimited growth, the precursor's) of the last cycle, or of most of the last ones where they swing. One usually is after some dose, so a real film may be impure. Growth doesn't count as self-limited where a longer dose of the precursor, or of a co-reactant with Al or Zn, was found to raise the deposit steeply, to several layers. All four functionals put every checked deposition from a halide, a carbonyl or RuO4 too far uphill, by about half of its enthalpy's mean size, so a lack of growth, or etching, may be false even where they agree. This model missed our pass mark against published processes (70% of each outcome right, and temperatures within 50 K, better than guessing their median and 75% in order). So did an earlier version, whose cases guided its changes. It ran at its own doses, on flat faces, and is fitted to no case, but wasn't built blind to any. Growth counted, self-limited or not, at any temperature that the paper tried, unless one foreign solid stayed favoured. The figures are rev-vdW-DF2's. Its new cases are too few for a pass. Of 6 processes that grew the metal, it grew it in 3, but all of those are just old cases with one more dose. In 6 that grew an oxide or a nitride, it grew no metal, but nothing else either. For 7 precursors, its temperatures of decomposition were a mean 219 K from the published ones (42% of the absolute temperature; +162 K with its sign), or 120 K (23%; +40 K) if their carbon can become graphite, against 85 K for guessing their median. Many of the published ones are only upper bounds, and one is disputed. On the old cases, which are no test of the changes, it grew the metal in 19 of the 24 that did (RPBE in 4, and rev-vdW-DF2 in 2 if every adsorbate crowds every other), and wrongly in 3 of the 11 that didn't. It was off by 78 K (16%; +58 K) in 18 lowest reported temperatures of growth, against 47 K for guessing, and by 267 K (50%; +255 K) in 8 of decomposition, or 126 K (24%; +37 K) with graphite, against 86 K. Temperatures outside 50 to 650 °C count as those ends, and without graphite 9 of the 15 precursors didn't decompose below 650 °C. Most of the processes that grew the metal burn the ligands of Ru, Rh or Ir, and none confirms the model's growth from a chloride, or of a silicide or an aluminide. The model also missed our pass mark on published processes for Co, Cu, Ni, Pt, W and four nitrides, with no silicide or aluminide among them. They were listed beforehand, but the model was then changed after runs on closely related cycles, and a few weren't calculated. In rev-vdW-DF2 it grew the metal in 13 of 15 that did (7 if every adsorbate crowds every other, and 4 in RPBE), though two of those were only a Cu precursor's own decomposition. The count stayed at 13 until more of nitrogen's steps were added, which made it 14, but that came after these results had been seen, so the gain is no test. It grew the metal in just 2 of 12 more that had been set aside as poorer tests. It grew a conducting nitride in 2 of 10 that did, and only from 450 °C. Of 28 that gave an oxide, another nitride or nothing, it wrongly grew the conductor in 11 (4 with that crowding), and nothing in 14. With O₂ or O₃ as the only co-reactant, all 12 processes of Co, Cu, Ni and W really gave oxides, but it gave the metal in 7. It was off by a mean 122 K (23% of the absolute temperature; +89 K with its sign) in 11 lowest reported temperatures of growth, most of all on the nitrides, against 79 K for guessing their median. In 11 temperatures of decomposition, many only bounds and none on Cu or Ni, it was off by 264 K (51%; +264 K), or 135 K (26%; +84 K) with graphite, against 66 K. Those figures count as 650 °C the 2 that didn't grow below that, and the 7 that didn't decompose (1 with graphite)."], "members": [{"member": "Ni(111)", "note": "None up to 923 K in RPBE. Perhaps lower in rev-vdW-DF2, r²SCAN+rVV10 and optB88-vdW. With no Hubbard U, rev-vdW-DF2 forms NiO from its elements with a static energy of -1.50 eV, 40% less in size than r²SCAN+rVV10's -2.51, so it may miss an oxide. The precursor's carbon has no sink in the model's main runs, so any that stays shuts the face, and limits the growth by assumption. A lack of deposition by the precursor alone, or a window's upper end, is therefore no sign that it's stable. In the other limit, if its carbon can also become graphite with no barrier, which may be too easy, the precursor alone first goes on depositing at 150 °C in rev-vdW-DF2. Only bare C atoms and chains become graphite, so any other fragments can jam the face, and delay that by over 100 K.", "rev-vdW-DF2": 323.0, "r²SCAN+rVV10": 323.0, "optB88-vdW": 323.0}, {"member": "NiAl(100)", "note": "Perhaps lower in optB88-vdW. With shared crowding, 373 K. Any metal from the precursor by itself grows at this compound face's rates, though it would soon cover the face, so such growth may be false. As the precursor lands, a ligand already lets go of much of its hold on the metal, so its binding includes that, and its first barriers aren't those of the whole molecule. Whether a search finds such a form is partly chance, and can make similar precursors' binding differ by over 2 eV. The precursor's carbon has no sink in the model's main runs, so any that stays shuts the face, and limits the growth by assumption. A lack of deposition by the precursor alone, or a window's upper end, is therefore no sign that it's stable. In the other limit, if its carbon can also become graphite with no barrier, which may be too easy, the precursor alone first goes on depositing at 50 °C in rev-vdW-DF2. Only bare C atoms and chains become graphite, so any other fragments can jam the face, and delay that by over 100 K. Near or below the simulated amounts of O*, DFT's layers rebuild the face or react, so their saturation is unsure, and a real face may go on reacting.", "rev-vdW-DF2": 398.0, "r²SCAN+rVV10": 423.0, "optB88-vdW": 323.0, "RPBE": 423.0}, {"member": "NiAl(110)", "note": "None up to 923 K in RPBE. With shared crowding, 423 K. Any metal from the precursor by itself grows at this compound face's rates, though it would soon cover the face, so such growth may be false. The precursor's carbon has no sink in the model's main runs, so any that stays shuts the face, and limits the growth by assumption. A lack of deposition by the precursor alone, or a window's upper end, is therefore no sign that it's stable. In the other limit, if its carbon can also become graphite with no barrier, which may be too easy, the precursor alone first goes on depositing at 75 °C in rev-vdW-DF2. Only bare C atoms and chains become graphite, so any other fragments can jam the face, and delay that by over 100 K.", "rev-vdW-DF2": 398.0, "r²SCAN+rVV10": 398.0}, {"member": "Ni₂Al₃(10-11)", "note": "None up to 923 K in RPBE. Any metal from the precursor by itself grows at this compound face's rates, though it would soon cover the face, so such growth may be false. As the precursor lands, a ligand already lets go of much of its hold on the metal, so its binding includes that, and its first barriers aren't those of the whole molecule. Whether a search finds such a form is partly chance, and can make similar precursors' binding differ by over 2 eV. The precursor's carbon has no sink in the model's main runs, so any that stays shuts the face, and limits the growth by assumption. A lack of deposition by the precursor alone, or a window's upper end, is therefore no sign that it's stable. In the other limit, if its carbon can also become graphite with no barrier, which may be too easy, the precursor alone first goes on depositing at 225 °C in rev-vdW-DF2. Only bare C atoms and chains become graphite, so any other fragments can jam the face, and delay that by over 100 K. Near or below the simulated amounts of O*, DFT's layers rebuild the face or react, so their saturation is unsure, and a real face may go on reacting.", "rev-vdW-DF2": 473.0, "r²SCAN+rVV10": 473.0, "optB88-vdW": 473.0}]}, {"quantity": "the lowest temperature at which the precursor by itself goes on depositing if its carbon can also become graphite with no barrier, in K", "methods_and_checks": ["Our own mean-field simulations of thermal ALD on one face of the film, every 25 °C from 50 to 650 °C, with rate constants from plane-wave DFT: rev-vdW-DF2's structures and vibrations, and each functional's single points. Doses are 10 Pa of the precursor for 2 s and 100 Pa of each co-reactant for 10 s. optB88-vdW is close kin to rev-vdW-DF2, and RPBE has no dispersion, which can give a molecule a false barrier to landing. The model has only the film's own surface and buries free carbon only where a quantity says so, so it can miss the decomposition that ends a real window. It assumes that by-products never return, so that an uphill cycle can run, that a dose of Si or B limits itself, and that just one layer of a compound film can react in a cycle, and mixes freely. It also assumes that H and a co-reactant's own species don't crowd the precursor's, though in DFT's layers they do. Many windows rest on that, so a note gives rev-vdW-DF2's value with shared crowding where it differs. Each cycle has its own list of steps, whose choice can change a carbon-bearing precursor's growth hundreds of times, and decide whether there is any. A full layer can jam, since a step's products need their whole size in it, which can give a false lack of growth. Growth can be very sensitive to those sizes: making one residue 7% smaller cut one cycle's a hundredfold, and giving fragments that differ only in H their own sizes, in place of one, moved some onsets by over 200 K, in several functionals alike. Growth counts as the film's where it's near its composition, the precursor doesn't go on depositing with its residues, and no one foreign solid stays favoured, with over one atom a nm² of its foreign elements on the face, through all the doses (in unlimited growth, the precursor's) of the last cycle, or of most of the last ones where they swing. One usually is after some dose, so a real film may be impure. Growth doesn't count as self-limited where a longer dose of the precursor, or of a co-reactant with Al or Zn, was found to raise the deposit steeply, to several layers. All four functionals put every checked deposition from a halide, a carbonyl or RuO4 too far uphill, by about half of its enthalpy's mean size, so a lack of growth, or etching, may be false even where they agree. This model missed our pass mark against published processes (70% of each outcome right, and temperatures within 50 K, better than guessing their median and 75% in order). So did an earlier version, whose cases guided its changes. It ran at its own doses, on flat faces, and is fitted to no case, but wasn't built blind to any. Growth counted, self-limited or not, at any temperature that the paper tried, unless one foreign solid stayed favoured. The figures are rev-vdW-DF2's. Its new cases are too few for a pass. Of 6 processes that grew the metal, it grew it in 3, but all of those are just old cases with one more dose. In 6 that grew an oxide or a nitride, it grew no metal, but nothing else either. For 7 precursors, its temperatures of decomposition were a mean 219 K from the published ones (42% of the absolute temperature; +162 K with its sign), or 120 K (23%; +40 K) if their carbon can become graphite, against 85 K for guessing their median. Many of the published ones are only upper bounds, and one is disputed. On the old cases, which are no test of the changes, it grew the metal in 19 of the 24 that did (RPBE in 4, and rev-vdW-DF2 in 2 if every adsorbate crowds every other), and wrongly in 3 of the 11 that didn't. It was off by 78 K (16%; +58 K) in 18 lowest reported temperatures of growth, against 47 K for guessing, and by 267 K (50%; +255 K) in 8 of decomposition, or 126 K (24%; +37 K) with graphite, against 86 K. Temperatures outside 50 to 650 °C count as those ends, and without graphite 9 of the 15 precursors didn't decompose below 650 °C. Most of the processes that grew the metal burn the ligands of Ru, Rh or Ir, and none confirms the model's growth from a chloride, or of a silicide or an aluminide. The model also missed our pass mark on published processes for Co, Cu, Ni, Pt, W and four nitrides, with no silicide or aluminide among them. They were listed beforehand, but the model was then changed after runs on closely related cycles, and a few weren't calculated. In rev-vdW-DF2 it grew the metal in 13 of 15 that did (7 if every adsorbate crowds every other, and 4 in RPBE), though two of those were only a Cu precursor's own decomposition. The count stayed at 13 until more of nitrogen's steps were added, which made it 14, but that came after these results had been seen, so the gain is no test. It grew the metal in just 2 of 12 more that had been set aside as poorer tests. It grew a conducting nitride in 2 of 10 that did, and only from 450 °C. Of 28 that gave an oxide, another nitride or nothing, it wrongly grew the conductor in 11 (4 with that crowding), and nothing in 14. With O₂ or O₃ as the only co-reactant, all 12 processes of Co, Cu, Ni and W really gave oxides, but it gave the metal in 7. It was off by a mean 122 K (23% of the absolute temperature; +89 K with its sign) in 11 lowest reported temperatures of growth, most of all on the nitrides, against 79 K for guessing their median. In 11 temperatures of decomposition, many only bounds and none on Cu or Ni, it was off by 264 K (51%; +264 K), or 135 K (26%; +84 K) with graphite, against 66 K. Those figures count as 650 °C the 2 that didn't grow below that, and the 7 that didn't decompose (1 with graphite)."], "members": [{"member": "Ni(111)", "note": "No temperature can be given in RPBE. With no Hubbard U, rev-vdW-DF2 forms NiO from its elements with a static energy of -1.50 eV, 40% less in size than r²SCAN+rVV10's -2.51, so it may miss an oxide. The precursor's carbon has no sink in the model's main runs, so any that stays shuts the face, and limits the growth by assumption. A lack of deposition by the precursor alone, or a window's upper end, is therefore no sign that it's stable. In the other limit, if its carbon can also become graphite with no barrier, which may be too easy, the precursor alone first goes on depositing at 150 °C in rev-vdW-DF2. Only bare C atoms and chains become graphite, so any other fragments can jam the face, and delay that by over 100 K.", "rev-vdW-DF2": 423.0, "optB88-vdW": 423.0}, {"member": "NiAl(100)", "note": "Perhaps lower in rev-vdW-DF2, r²SCAN+rVV10 and optB88-vdW. With shared crowding, 373 K. Any metal from the precursor by itself grows at this compound face's rates, though it would soon cover the face, so such growth may be false. As the precursor lands, a ligand already lets go of much of its hold on the metal, so its binding includes that, and its first barriers aren't those of the whole molecule. Whether a search finds such a form is partly chance, and can make similar precursors' binding differ by over 2 eV. The precursor's carbon has no sink in the model's main runs, so any that stays shuts the face, and limits the growth by assumption. A lack of deposition by the precursor alone, or a window's upper end, is therefore no sign that it's stable. In the other limit, if its carbon can also become graphite with no barrier, which may be too easy, the precursor alone first goes on depositing at 50 °C in rev-vdW-DF2. Only bare C atoms and chains become graphite, so any other fragments can jam the face, and delay that by over 100 K. Near or below the simulated amounts of O*, DFT's layers rebuild the face or react, so their saturation is unsure, and a real face may go on reacting.", "rev-vdW-DF2": 323.0, "r²SCAN+rVV10": 323.0, "optB88-vdW": 323.0, "RPBE": 398.0}, {"member": "NiAl(110)", "note": "No temperature can be given in RPBE. With shared crowding, 398 K. Any metal from the precursor by itself grows at this compound face's rates, though it would soon cover the face, so such growth may be false. The precursor's carbon has no sink in the model's main runs, so any that stays shuts the face, and limits the growth by assumption. A lack of deposition by the precursor alone, or a window's upper end, is therefore no sign that it's stable. In the other limit, if its carbon can also become graphite with no barrier, which may be too easy, the precursor alone first goes on depositing at 75 °C in rev-vdW-DF2. Only bare C atoms and chains become graphite, so any other fragments can jam the face, and delay that by over 100 K.", "rev-vdW-DF2": 348.0, "optB88-vdW": 398.0}, {"member": "Ni₂Al₃(10-11)", "note": "With shared crowding, 523 K. Any metal from the precursor by itself grows at this compound face's rates, though it would soon cover the face, so such growth may be false. As the precursor lands, a ligand already lets go of much of its hold on the metal, so its binding includes that, and its first barriers aren't those of the whole molecule. Whether a search finds such a form is partly chance, and can make similar precursors' binding differ by over 2 eV. The precursor's carbon has no sink in the model's main runs, so any that stays shuts the face, and limits the growth by assumption. A lack of deposition by the precursor alone, or a window's upper end, is therefore no sign that it's stable. In the other limit, if its carbon can also become graphite with no barrier, which may be too easy, the precursor alone first goes on depositing at 225 °C in rev-vdW-DF2. Only bare C atoms and chains become graphite, so any other fragments can jam the face, and delay that by over 100 K. Near or below the simulated amounts of O*, DFT's layers rebuild the face or react, so their saturation is unsure, and a real face may go on reacting.", "rev-vdW-DF2": 498.0, "r²SCAN+rVV10": 523.0, "optB88-vdW": 498.0, "RPBE": 473.0}]}, {"quantity": "the width of the film's window of self-limited growth up to 400 °C, in K (25 for each temperature in it)", "methods_and_checks": ["Our own mean-field simulations of thermal ALD on one face of the film, every 25 °C from 50 to 650 °C, with rate constants from plane-wave DFT: rev-vdW-DF2's structures and vibrations, and each functional's single points. Doses are 10 Pa of the precursor for 2 s and 100 Pa of each co-reactant for 10 s. optB88-vdW is close kin to rev-vdW-DF2, and RPBE has no dispersion, which can give a molecule a false barrier to landing. The model has only the film's own surface and buries free carbon only where a quantity says so, so it can miss the decomposition that ends a real window. It assumes that by-products never return, so that an uphill cycle can run, that a dose of Si or B limits itself, and that just one layer of a compound film can react in a cycle, and mixes freely. It also assumes that H and a co-reactant's own species don't crowd the precursor's, though in DFT's layers they do. Many windows rest on that, so a note gives rev-vdW-DF2's value with shared crowding where it differs. Each cycle has its own list of steps, whose choice can change a carbon-bearing precursor's growth hundreds of times, and decide whether there is any. A full layer can jam, since a step's products need their whole size in it, which can give a false lack of growth. Growth can be very sensitive to those sizes: making one residue 7% smaller cut one cycle's a hundredfold, and giving fragments that differ only in H their own sizes, in place of one, moved some onsets by over 200 K, in several functionals alike. Growth counts as the film's where it's near its composition, the precursor doesn't go on depositing with its residues, and no one foreign solid stays favoured, with over one atom a nm² of its foreign elements on the face, through all the doses (in unlimited growth, the precursor's) of the last cycle, or of most of the last ones where they swing. One usually is after some dose, so a real film may be impure. Growth doesn't count as self-limited where a longer dose of the precursor, or of a co-reactant with Al or Zn, was found to raise the deposit steeply, to several layers. All four functionals put every checked deposition from a halide, a carbonyl or RuO4 too far uphill, by about half of its enthalpy's mean size, so a lack of growth, or etching, may be false even where they agree. This model missed our pass mark against published processes (70% of each outcome right, and temperatures within 50 K, better than guessing their median and 75% in order). So did an earlier version, whose cases guided its changes. It ran at its own doses, on flat faces, and is fitted to no case, but wasn't built blind to any. Growth counted, self-limited or not, at any temperature that the paper tried, unless one foreign solid stayed favoured. The figures are rev-vdW-DF2's. Its new cases are too few for a pass. Of 6 processes that grew the metal, it grew it in 3, but all of those are just old cases with one more dose. In 6 that grew an oxide or a nitride, it grew no metal, but nothing else either. For 7 precursors, its temperatures of decomposition were a mean 219 K from the published ones (42% of the absolute temperature; +162 K with its sign), or 120 K (23%; +40 K) if their carbon can become graphite, against 85 K for guessing their median. Many of the published ones are only upper bounds, and one is disputed. On the old cases, which are no test of the changes, it grew the metal in 19 of the 24 that did (RPBE in 4, and rev-vdW-DF2 in 2 if every adsorbate crowds every other), and wrongly in 3 of the 11 that didn't. It was off by 78 K (16%; +58 K) in 18 lowest reported temperatures of growth, against 47 K for guessing, and by 267 K (50%; +255 K) in 8 of decomposition, or 126 K (24%; +37 K) with graphite, against 86 K. Temperatures outside 50 to 650 °C count as those ends, and without graphite 9 of the 15 precursors didn't decompose below 650 °C. Most of the processes that grew the metal burn the ligands of Ru, Rh or Ir, and none confirms the model's growth from a chloride, or of a silicide or an aluminide. The model also missed our pass mark on published processes for Co, Cu, Ni, Pt, W and four nitrides, with no silicide or aluminide among them. They were listed beforehand, but the model was then changed after runs on closely related cycles, and a few weren't calculated. In rev-vdW-DF2 it grew the metal in 13 of 15 that did (7 if every adsorbate crowds every other, and 4 in RPBE), though two of those were only a Cu precursor's own decomposition. The count stayed at 13 until more of nitrogen's steps were added, which made it 14, but that came after these results had been seen, so the gain is no test. It grew the metal in just 2 of 12 more that had been set aside as poorer tests. It grew a conducting nitride in 2 of 10 that did, and only from 450 °C. Of 28 that gave an oxide, another nitride or nothing, it wrongly grew the conductor in 11 (4 with that crowding), and nothing in 14. With O₂ or O₃ as the only co-reactant, all 12 processes of Co, Cu, Ni and W really gave oxides, but it gave the metal in 7. It was off by a mean 122 K (23% of the absolute temperature; +89 K with its sign) in 11 lowest reported temperatures of growth, most of all on the nitrides, against 79 K for guessing their median. In 11 temperatures of decomposition, many only bounds and none on Cu or Ni, it was off by 264 K (51%; +264 K), or 135 K (26%; +84 K) with graphite, against 66 K. Those figures count as 650 °C the 2 that didn't grow below that, and the 7 that didn't decompose (1 with graphite)."], "members": [{"member": "Ni(111)", "note": "With no Hubbard U, rev-vdW-DF2 forms NiO from its elements with a static energy of -1.50 eV, 40% less in size than r²SCAN+rVV10's -2.51, so it may miss an oxide. The precursor's carbon has no sink in the model's main runs, so any that stays shuts the face, and limits the growth by assumption. A lack of deposition by the precursor alone, or a window's upper end, is therefore no sign that it's stable. In the other limit, if its carbon can also become graphite with no barrier, which may be too easy, the precursor alone first goes on depositing at 150 °C in rev-vdW-DF2. Only bare C atoms and chains become graphite, so any other fragments can jam the face, and delay that by over 100 K.", "rev-vdW-DF2": 0.0, "r²SCAN+rVV10": 0.0, "optB88-vdW": 0.0, "RPBE": 0.0}, {"member": "NiAl(100)", "note": "Any metal from the precursor by itself grows at this compound face's rates, though it would soon cover the face, so such growth may be false. As the precursor lands, a ligand already lets go of much of its hold on the metal, so its binding includes that, and its first barriers aren't those of the whole molecule. Whether a search finds such a form is partly chance, and can make similar precursors' binding differ by over 2 eV. The precursor's carbon has no sink in the model's main runs, so any that stays shuts the face, and limits the growth by assumption. A lack of deposition by the precursor alone, or a window's upper end, is therefore no sign that it's stable. In the other limit, if its carbon can also become graphite with no barrier, which may be too easy, the precursor alone first goes on depositing at 50 °C in rev-vdW-DF2. Only bare C atoms and chains become graphite, so any other fragments can jam the face, and delay that by over 100 K. In rev-vdW-DF2 at 175 and 375 to 400 °C a dose converts or removes nearly all of the main solid in the one layer within reach, so with a deeper reach it might go on. Near or below the simulated amounts of O*, DFT's layers rebuild the face or react, so their saturation is unsure, and a real face may go on reacting.", "rev-vdW-DF2": 0.0, "r²SCAN+rVV10": 0.0, "optB88-vdW": 0.0, "RPBE": 0.0}, {"member": "NiAl(110)", "note": "Any metal from the precursor by itself grows at this compound face's rates, though it would soon cover the face, so such growth may be false. The precursor's carbon has no sink in the model's main runs, so any that stays shuts the face, and limits the growth by assumption. A lack of deposition by the precursor alone, or a window's upper end, is therefore no sign that it's stable. In the other limit, if its carbon can also become graphite with no barrier, which may be too easy, the precursor alone first goes on depositing at 75 °C in rev-vdW-DF2. Only bare C atoms and chains become graphite, so any other fragments can jam the face, and delay that by over 100 K. In rev-vdW-DF2 at 250 to 400 °C a dose converts or removes nearly all of the main solid in the one layer within reach, so with a deeper reach it might go on.", "rev-vdW-DF2": 0.0, "r²SCAN+rVV10": 0.0, "optB88-vdW": 0.0, "RPBE": 0.0}, {"member": "Ni₂Al₃(10-11)", "note": "Any metal from the precursor by itself grows at this compound face's rates, though it would soon cover the face, so such growth may be false. As the precursor lands, a ligand already lets go of much of its hold on the metal, so its binding includes that, and its first barriers aren't those of the whole molecule. Whether a search finds such a form is partly chance, and can make similar precursors' binding differ by over 2 eV. The precursor's carbon has no sink in the model's main runs, so any that stays shuts the face, and limits the growth by assumption. A lack of deposition by the precursor alone, or a window's upper end, is therefore no sign that it's stable. In the other limit, if its carbon can also become graphite with no barrier, which may be too easy, the precursor alone first goes on depositing at 225 °C in rev-vdW-DF2. Only bare C atoms and chains become graphite, so any other fragments can jam the face, and delay that by over 100 K. In rev-vdW-DF2 at 50 °C a dose converts or removes nearly all of the main solid in the one layer within reach, so with a deeper reach it might go on. Near or below the simulated amounts of O*, DFT's layers rebuild the face or react, so their saturation is unsure, and a real face may go on reacting.", "rev-vdW-DF2": 0.0, "r²SCAN+rVV10": 0.0, "optB88-vdW": 0.0, "RPBE": 0.0}], "agreement": {"margin": 25.0, "all methods but RPBE": {"on_each_member's_sign": {"agree": 0, "disagree": 0, "too_close_to_tell": 4}, "on_each_pair's_order": {"agree": 0, "disagree": 0, "too_close_to_tell": 6}}, "all methods": {"on_each_member's_sign": {"agree": 0, "disagree": 0, "too_close_to_tell": 4}, "on_each_pair's_order": {"agree": 0, "disagree": 0, "too_close_to_tell": 6}}, "r²SCAN+rVV10 against rev-vdW-DF2": {"on_each_member's_sign": {"agree": 0, "disagree": 0, "too_close_to_tell": 4}, "on_each_pair's_order": {"agree": 0, "disagree": 0, "too_close_to_tell": 6}, "mean_difference": 0.0, "mean_absolute_difference_as_percent_of_the_mean_size": null, "mean_absolute_difference_in_changes_between_members_as_percent_of_their_mean_size": null}, "optB88-vdW against rev-vdW-DF2": {"on_each_member's_sign": {"agree": 0, "disagree": 0, "too_close_to_tell": 4}, "on_each_pair's_order": {"agree": 0, "disagree": 0, "too_close_to_tell": 6}, "mean_difference": 0.0, "mean_absolute_difference_as_percent_of_the_mean_size": null, "mean_absolute_difference_in_changes_between_members_as_percent_of_their_mean_size": null}, "RPBE against rev-vdW-DF2": {"on_each_member's_sign": {"agree": 0, "disagree": 0, "too_close_to_tell": 4}, "on_each_pair's_order": {"agree": 0, "disagree": 0, "too_close_to_tell": 6}, "mean_difference": 0.0, "mean_absolute_difference_as_percent_of_the_mean_size": null, "mean_absolute_difference_in_changes_between_members_as_percent_of_their_mean_size": null}}}]}